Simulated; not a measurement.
{"series": "Substitutional Hf at the ⟨100⟩ edge dislocation in bcc elements", "what_changes": "the host", "about": "These values are gathered from the members' own records, and the series may have further members that aren't given here. A pair of members is compared in the methods that have both. The methods disagree on it if two put it in opposite orders, each by more than any stated margin, and it's otherwise too close to tell if one is within that margin. Signs are counted likewise. A percentage is null where the mean size is within the margin. Agreement between methods doesn't show that they're right.", "quantities": [{"quantity": "the binding energy at the best place found, in eV (positive for attraction)", "methods_and_checks": ["Plane-wave PAW DFT, on periodic arrays of dislocations 1 to 4 nm apart. PBEsol relaxed the structures, or RPBE those of Fe, Co and Ni, and the other methods are single points. This kind of calculation narrowly missed its check against measurements. r²SCAN gave 9 of 13 bindings within a factor of 1.5 (median error 18%), while H in Al, N in Fe, O in Ta and Ag in Al were 36 to 70% too weak. Differences between like cases had 13 of 16 signs right, but a median error of 53%, where 50% was allowed. That covers only the hosts Al, Fe, Ni, Cu, Ag, Ta and W."], "members": [{"member": "Mo", "PBEsol": 0.92, "r²SCAN": 0.93, "RPBE": 0.9}, {"member": "Ta", "PBEsol": 1.06, "r²SCAN": 1.11, "RPBE": 1.04}, {"member": "W", "PBEsol": 1.14, "r²SCAN": 1.22, "RPBE": 1.14}], "agreement": {"margin": 0.03, "all methods": {"on_each_member's_sign": {"agree": 3, "disagree": 0}, "on_each_pair's_order": {"agree": 3, "disagree": 0}}, "r²SCAN against PBEsol": {"on_each_member's_sign": {"agree": 3, "disagree": 0}, "on_each_pair's_order": {"agree": 3, "disagree": 0}, "mean_difference": 0.0467, "mean_absolute_difference_as_percent_of_the_mean_size": 4.5, "mean_absolute_difference_in_changes_between_members_as_percent_of_their_mean_size": 31.8}, "RPBE against PBEsol": {"on_each_member's_sign": {"agree": 3, "disagree": 0}, "on_each_pair's_order": {"agree": 3, "disagree": 0}, "mean_difference": -0.0133, "mean_absolute_difference_as_percent_of_the_mean_size": 1.3, "mean_absolute_difference_in_changes_between_members_as_percent_of_their_mean_size": 9.1}}}]}